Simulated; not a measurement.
{"series": "Pairs of a vacancy of N with a defect on a site of N in wurtzite AlN, at the charge +1", "what_changes": "the partner", "about": "These values are gathered from the members' own records, and the series may have further members that aren't given here. A pair of members is compared in the methods that have both. The methods disagree on it if two put it in opposite orders, each by more than any stated margin, and it's otherwise too close to tell if one is within that margin. Signs are counted likewise. A percentage is null where the mean size is within the margin. Agreement between methods doesn't show that they're right.", "quantities": [{"quantity": "the relaxation volume with the Fermi level tied to the conduction band's edge, in Å³", "methods_and_checks": ["Plane-wave PAW DFT, from supercells' stresses, with each method on its own lattice. Against measurements, and as a share of their mean size, HSE06 missed the volumes of 12 dopants in Si, Ge, GaAs and diamond by 20% on average, the pressure shifts of 16 levels in Si, Ge, GaAs and InP by 19%, and the traceless dipoles of 6 defects in Si and diamond by 26%, with every clear sign right. Most of those levels' shifts are largely the band's own. No other host was checked, and so no oxide or nitride."], "members": [{"member": "C on a site of N", "HSE06": 13.2, "DD-r²SCAN": 13.2, "r²SCAN": 13.0}, {"member": "O on a site of N", "HSE06": 5.9, "DD-r²SCAN": 5.9, "r²SCAN": 5.9}, {"member": "S on a site of N", "HSE06": 18.9, "DD-r²SCAN": 19.0, "r²SCAN": 18.9}], "agreement": {"margin": 0.7, "all methods": {"on_each_member's_sign": {"agree": 3, "disagree": 0}, "on_each_pair's_order": {"agree": 3, "disagree": 0}}, "DD-r²SCAN against HSE06": {"on_each_member's_sign": {"agree": 3, "disagree": 0}, "on_each_pair's_order": {"agree": 3, "disagree": 0}, "mean_difference": 0.0333, "mean_absolute_difference_as_percent_of_the_mean_size": 0.3, "mean_absolute_difference_in_changes_between_members_as_percent_of_their_mean_size": 0.8}, "r²SCAN against HSE06": {"on_each_member's_sign": {"agree": 3, "disagree": 0}, "on_each_pair's_order": {"agree": 3, "disagree": 0}, "mean_difference": -0.0667, "mean_absolute_difference_as_percent_of_the_mean_size": 0.5, "mean_absolute_difference_in_changes_between_members_as_percent_of_their_mean_size": 1.5}}}]}